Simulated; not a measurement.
{"formula": "SrCaPo2", "space_group": "R-3m", "property": "band gap", "method": {"name": "HSE06, without phonons or spin–orbit coupling, but for the values that name the coupling", "program": "dft", "known_error": "We have no test against measurement on compounds of Po or At, and in our tests on 56 of Tl, Pb or Bi, HSE06 without spin–orbit coupling missed the measured gap by 0.5 eV on average, and was usually too wide."}, "notes": ["The change that spin–orbit coupling makes to the gap is from HSE06 made self-consistent with it.", "The gap with the coupling is the one to compare with measurement.", "In our tests on 16 gaps under 4 eV, HSE06 with the coupling was 0.2 eV narrower than measured on average, and it can be 1 eV narrower in an ionic crystal.", "Coordinates of k are in the reciprocal axes of the conventional cell.", "The remaining notes are on the crystal's structure and ground state.", "Nearly all the compounds of Po from which the hull is built are copies of like elements' compounds, so a missing competing phase is likelier than usual."], "values": {"band_gap_eV": 2.12, "gap_type": "indirect", "valence_top_at": "Γ", "conduction_bottom_at": "zone-boundary point k = (0, 0.5, 1)", "least_direct_gap_eV": 2.4, "least_direct_gap_at": "Γ", "band_gap_with_spin_orbit_eV": 1.27, "least_direct_gap_with_spin_orbit_eV": 1.58}, "structure": {"cell": {"a": 4.705, "c": 23.068}, "sites": [["Sr", "3a", 0, 0, 0], ["Ca", "3b", 0, 0, 0.5], ["Po", "6c", 0, 0, 0.2457]], "relaxed_in": "r²SCAN+rVV10", "starting_structure": "a guess, made by putting other elements into another crystal's structure, with its cell estimated from like compounds, by learned potentials and a fit to DFT's volumes"}, "ground_state": {"method": "r²SCAN+rVV10", "program": "dft", "energy_above_hull_meV_per_atom": 5, "band_gap_eV": 1.8, "band_gap_with_spin_orbit_eV": 1.03, "magnetic_order": "none"}, "run_times": {"this_property": ["HSE06 single point, 2 runs (4 atoms): 4 s (64 k-points) and 11 s (36 k-points) on 16 vCPUs.", "HSE06+SOC single point (4 atoms, 36 k-points): 22 s on 16 vCPUs (AMD EPYC).", "Together these used 9.9 vCPU-minutes."]}}